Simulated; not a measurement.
{"formula": "LaYGa", "space_group": "Pnma", "property": "magnetic ground state among collinear orders", "method": {"name": "r²SCAN", "program": "dft", "known_error": "On metals with no moment on V to Ni or in an f shell in our tests, it told rightly whether a magnet has a net moment or is an antiferromagnet in 4 of 7, gave moments to 7 of 18 that have no magnetic order, and made weak magnets' moments several times too large. Its competing phases and elements may have used any of our builds. Put on one zero, their energies agreed within 0.13 meV per atom in nine of ten, but about one magnetic run in fifty ended in another state."}, "notes": ["The moments are spins alone, and a site's is that within a sphere whose radius is about 0.4 of its atom's shortest bond.", "The polarisation is averaged over about 0.1 eV.", "r²SCAN can give a metal moments that are too large, or that the real one lacks, and can choose the wrong order."], "caution": "Some of these results are doubtful; see the notes after them.", "structure": {"cell": {"a": 8.292, "b": 4.788, "c": 8.801}, "sites": [["La", "4c", 0.0239, 0.25, 0.1649], ["Y", "4c", 0.1442, 0.25, 0.5755], ["Ga", "4c", 0.2806, 0.25, 0.887]], "relaxed_in": "r²SCAN", "starting_structure": "a guess, made by putting other elements into another crystal's structure, and relaxing or resizing it with learned potentials"}, "values": {"magnetic_order": "ferromagnetic", "kind_of_order_is_decided_in_this_method": true, "net_moment_μB_per_formula_unit": 0.98, "magnetisation_T": 0.13, "site_moments_μB": {"La": 0.28, "Y": 0.16, "Ga": -0.08}, "spin_polarisation_at_fermi_level_percent": 68, "list_of_orders": [{"order": "parallel spins", "energy_meV_per_magnetic_atom": 0}, {"order": "spins opposed in all of the La–Y pairs at 3.59 Å (0.1 μB on Y)", "energy_meV_per_magnetic_atom": 9.4}, {"order": "no moments", "energy_meV_per_magnetic_atom": 34}]}, "ground_state": {"method": "r²SCAN", "program": "dft", "energy_above_hull_meV_per_atom": 2}, "notes_on_the_results": {"notes": ["By their coarse meshes of k-points, the list's energies can be several meV off.", "This is the lowest state found from 17 collinear starts. The list's distances and energies, per La or Y atom, are from rougher runs with fewer k-points, on the structure relaxed from parallel spins. With the two compared states relaxed and with the full k-points, the best other state lies 8.0 meV per La or Y atom higher."]}}